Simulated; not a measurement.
{"formula": "Y4Pt9Al24", "space_group": "P-1", "property": "electric field gradients and quadrupole couplings", "method": {"name": "r²SCAN", "program": "dft", "known_error": "In our tests on 74 crystals, 83 quadrupole couplings of various elements lay typically 10% from the measured ones, and within 25% four times in five, though small ones can be far off."}, "notes": ["Spin–orbit coupling is left out, which can move the gradients at and beside Pt. In our tests it moved some heavy elements' by next to nothing, and Bi's in Bi₂Se₃ by over half."], "caution": "Some of these results are doubtful; see the notes after them.", "structure": {"cell": {"a": 7.491, "b": 7.492, "c": 13.116, "alpha": 79.08, "beta": 84.55, "gamma": 60.12}, "sites": [["Y", "2i", 0.0014, 0.7322, 0.8079], ["Y", "2i", 0.332, 0.0623, 0.8079], ["Pt", "1a", 0, 0, 0], ["Pt", "2i", 0.0079, 0.1126, 0.6384], ["Pt", "2i", 0.3254, 0.4542, 0.6374], ["Pt", "2i", 0.3284, 0.3284, -0.0001], ["Pt", "2i", 0.3332, 0.2048, 0.3615], ["Al", "2i", -0.0006, 0.8141, 0.5588], ["Al", "2i", 0.0001, 0.6482, 0.0547], ["Al", "2i", 0.0068, 0.5558, 0.3303], ["Al", "2i", 0.1313, 0.8073, 0.1848], ["Al", "2i", 0.3334, 0.1469, 0.5588], ["Al", "2i", 0.3325, 0.5207, 0.4392], ["Al", "2i", 0.3331, 0.6819, 0.9548], ["Al", "2i", 0.3344, 0.8821, 0.3304], ["Al", "2i", 0.3336, 0.9817, 0.0547], ["Al", "2i", 0.336, 0.3986, 0.1834], ["Al", "2i", 0.3404, 0.7699, 0.6682], ["Al", "2i", 0.4591, 0.3971, 0.8162]], "relaxed_in": "r²SCAN", "starting_structure": "a guess, made by putting other elements into another crystal's structure, and relaxing or resizing it with learned potentials"}, "values": {"sites": null}, "ground_state": {"method": "r²SCAN", "program": "dft", "energy_above_hull_meV_per_atom": 0, "magnetic_order": "none"}, "notes_on_the_results": {"notes": ["The gradients are for atoms at rest. Vzz is the tensor's principal value of largest size, in 10²¹ V/m², and η its asymmetry. A site's number counts its element's sites in the structure's order. None is given as a value, since a gradient at Pt didn't settle.", "At Pt1, Vzz = −5.31 at 25° to its shortest bond (to Al) and η = 0.74.", "The gradient at Pt2 didn't settle, since its Vzz of about −3.20 changes by 0.81 on a coarser mesh of k-points.", "At Pt3, Vzz = −4.45 towards a neighbouring Al and η = 0.21. A coarser mesh of k-points changes it by 15%.", "At Pt4, Vzz = +4.59 at 68° to its shortest bond (to Al) and η = 0.46. A coarser mesh of k-points changes it by 7%.", "At Pt5, Vzz = −2.99 towards a neighbouring Al and η = 0.28. A coarser mesh of k-points changes it by 24%.", "By Löwdin's projections, Pt1's d orbitals hold 8.97 electrons, and dxy + dx²−y² − (dxz + dyz)/2 − dz² is +0.02, with z along the axis of Vzz; Pt3's d orbitals hold 8.98 electrons, and dxy + dx²−y² − (dxz + dyz)/2 − dz² is 0.00, with z along the axis of Vzz; Pt4's d orbitals hold 8.97 electrons, and dxy + dx²−y² − (dxz + dyz)/2 − dz² is −0.01, with z along the axis of Vzz. These counts move charge from anions to cations, so they compare only between sites with like neighbours, and to about 0.03 electron. A positive imbalance makes Vzz more positive, but uneven p orbitals, which aren't counted, often outweigh it.", "Vzz at other sites: Y1 +0.48, Y2 +0.58, Al1 −1.50, Al2 +1.53, Al3 +4.37, Al4 +1.72, Al5 −1.50, Al6 −1.00, Al7 +2.87, Al8 +4.38, Al9 +1.54, Al10 +1.77, Al11 +4.40, Al12 +1.75.", "At another element's site that isn't called unsure, a coarser mesh of k-points may change the gradient by up to a quarter, or by 0.04 × 10²¹ V/m² where it is small."]}, "run_times": {"this_property": ["r²SCAN single point with electric field gradients, 2 runs (37 atoms, 800 eV cutoff): 4.9 min (108 k-points) and 8.5 min (196 k-points) on 16 vCPUs (Intel Xeon).", "r²SCAN single point (37 atoms, 168 k-points): 42 s on 16 vCPUs (AMD EPYC).", "Together these used 3.8 vCPU-hours."]}}